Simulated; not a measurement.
{"material": "Fm-3m Rh(111) on I4/mcm CsN₃(110)", "family": "metals on semiconductors and insulators", "design": {"substrate": "CsN3", "film": "Rh", "fit": 1}, "method": "One abrupt interface between two stoichiometric slabs in vacuum, at 0 K, with the film strained to the substrate. Indices are on the axes of each space group's standard setting. Each crystal was relaxed beforehand in r²SCAN+rVV10 in VASP. The learned potential PET-MAD ranked its faces and endings, and with D3 chose the arrangement, and but for magnetic metals and some other magnets set the film's thinning and inner displacements and each slab's far face, which DFT holds as they are. r²SCAN+rVV10 in our DFT code (PAW, 480 eV, dipole correction) relaxed up to 6 Å on each side of the interface, and the same atoms of each slab alone, for up to three pairs of endings. The values are those of the pair with the highest work of separation less the cost of its two cuts, which is the potential's less what the bare slabs gain in DFT. Band edges are those of the unstrained bulk crystals in HSE06, plus any spin–orbit shift from r²SCAN in VASP, lined up by the atoms' potentials in each slab's middle, and followed to the interface along any field there.", "check_against_measurements": {"summary": "The barriers were compared with published measurements on 249 pairs, whatever face was measured and with a pair's two barriers related by its measured gap, and were 0.45 eV off for electrons and 0.53 for holes (root mean square), with the largest misses on wide gaps. Their differences between two substrates under one metal beat predicting none, though for electrons only narrowly without the gaps of over 5 eV, but those between two metals on one substrate didn't: they were 0.44 eV off against 0.38, though 70% of those measured at 0.2 eV or more had the right sign. The works were compared with those of 62 pairs, mostly from liquid drops on ceramics or glass and then raised by 28% (the median by which the solid metals' calculated surface energies exceed their liquids' measured surface tensions), and were 0.76 J/m² too high on average, most of all on nitrides, SiC and diamond, and their differences were worse than predicting none (1.04 against 0.54 J/m²). The dipole is unchecked. Where two metals' barriers were calculated to differ by 0.65 eV or more, the measured difference was typically a third of that, so a ranking of metals is the calculation's, and may not hold in real contacts. The 25 electron barriers that were calculated at 0.6 eV or less, with 1.5 eV or more for holes, were 0.5 eV too low on average. About a fifth of the library was added after this comparison: most of its magnets, ordered alloys and semimetals, every crystal of over 24 atoms, and those with Pr, Nd or a noble gas. Eleven electron barriers with those metals, seven of them Cr's, were then 0.77 eV off, or 0.43 without Cr on BN, which was 2.2 eV too low. Three more were stopped unfinished.", "properties": {"electron barrier": {"bar": "missed, with an error in a change of substrate of 0.63 eV, against a bar of 0.40 and 1.31 for predicting no change", "least_change_taken_as_resolved": "0.65 eV"}, "hole barrier": {"bar": "missed, with an error in a change of substrate of 0.80 eV, against a bar of 0.40 and 1.71 for predicting no change", "least_change_taken_as_resolved": "0.8 eV"}}, "failed": {"a barrier's change between two metals on one substrate": "an error of 0.44 eV, against a bar of 0.40 and 0.38 for predicting no change", "work of separation": "an error in a change of 1.04 J/m², against a bar of 0.45 and 0.54 for predicting no change"}}, "known_limit": "Against measurements of liquid metals on crystals with a gap, this method's works of separation did worse than predicting no change. They are those of ideal, clean faces, and can be many times the measured ones, above all on diamond, SiC and nitrides. Our DFT code often warns that a k-mesh, which is shifted off Γ, lacks the crystal's symmetry. For 107 bulk crystals with that warning, the HSE06 gaps were within 0.1 eV of VASP's. Its effect on the slabs is untested.", "warnings": ["Nothing tests how far the two crystals would react in time, or whether this interface could be grown. Other faces, endings or oxygen contents can give very different values."], "caution": "Some of these results are doubtful; see the notes after them.", "substrate": {"formula": "CsN3", "space_group": "I4/mcm", "lattice_lengths_A": [6.496, 6.496, 7.977], "face": "(110)", "cells_in_the_ending": 1, "outer_planes_before_relaxing": "Cs, N at 1.1 Å, N₄ at 2.3 Å (the cut goes through a plane of Cs₂, and leaves it partly filled, with Cs)", "on_the_relaxed_bare_face": "each element's outermost atom lies at a depth of 0.0 Å for Cs and 0.7 Å for N", "hse06_gap_eV": 5.4, "r2scan_rvv10_gap_without_spin_orbit_coupling_eV": 4.51, "spin_orbit_coupling_included": true, "bare_ionisation_energy_eV": 4.05, "bare_electron_affinity_eV": -1.35}, "film": {"formula": "Rh", "space_group": "Fm-3m", "lattice_lengths_A": [3.795, 3.795, 3.795], "face": "(111)", "cells_in_the_ending": 1, "outer_planes_before_relaxing": "Rh, Rh at 2.2 Å", "note": "The lattice lengths are the unstrained crystal's, and the bare levels the strained film's.", "bare_work_function_eV": 5.26}, "fit": "12 cells of Rh(111) on 2 of CsN₃(110), with [01-1] along [001], in 73.3 Å² and 136 atoms; the film is strained by −0.9% and −1.1% in the plane and +0.8% along its normal", "values": {"electron_barrier_eV": 4.85, "hole_barrier_eV": 0.55, "work_of_separation_J_per_m2": 0.24, "shortest_distance_across_A": 3.51, "interface_dipole_eV": 1.76}, "standard_errors": {}, "definitions": {"electron_barrier_eV": "The substrate's conduction edge less the Fermi level.", "hole_barrier_eV": "The Fermi level less the substrate's valence edge.", "work_of_separation_J_per_m2": "The energy to part the interface into two relaxed slabs, with the film still strained.", "shortest_distance_across_A": "The shortest distance between an atom of the substrate and one of the film.", "interface_dipole_eV": "How far joining raises the film's levels against the substrate's, from where a common vacuum level puts them."}, "search": ["the learned potential PET-MAD, with D3's dispersion, relaxed 32 placings, and has a work of separation of 0.24 J/m² for this one", "CsN₃ ends, before relaxing and in one cell of its face, in Cs, N at 1.1 Å, N₄ at 2.3 Å (the cut goes through a plane of Cs₂, and leaves it partly filled, with Cs)"], "other_endings": [], "bonding": "shortest distance across 3.51 Å (Rh–Cs, the film's atom first); contacts within 1.17 times their covalent radii and 0.7 Å of both atoms' shortest: Rh–Cs 6.8 per nm² at 3.51–4.28 Å", "structure": {"cell_A": [[5.23, 6.023, 0.0], [-6.937, 6.023, 0.0], [0.0, 0.0, 46.08]], "symbols": "Cs N N N N N N Cs Cs N N N N N N Cs Cs N N N N N N Cs Cs N N N N N N Cs Cs N N N N N N Cs Cs N N N N N N Cs Cs N N N N N N Cs Cs N N N N N N Cs Rh Rh Rh Rh Rh Rh Rh Rh Rh Rh Rh Rh Rh Rh Rh Rh Rh Rh Rh Rh Rh Rh Rh Rh Rh Rh Rh Rh Rh Rh Rh Rh Rh Rh Rh Rh Rh Rh Rh Rh Rh Rh Rh Rh Rh Rh Rh Rh Rh Rh Rh Rh Rh Rh Rh Rh Rh Rh Rh Rh Rh Rh Rh Rh Rh Rh Rh Rh Rh Rh Rh Rh", "substrate_atoms": 64, "positions_from_the_learned_potential_A": [[-5.62, 7.5, 6.85], [0.86, 4.48, 7.64], [0.86, 4.5, 8.82], [-2.58, 7.54, 8.98], [-3.57, 8.16, 8.98], [-1.59, 6.91, 8.98], [0.87, 4.51, 9.99], [3.91, 4.52, 11.14], [1.3, 1.51, 11.32], [-2.59, 7.53, 12.37], [-2.59, 7.53, 13.55], [0.88, 4.52, 13.55], [-0.01, 5.29, 13.55], [1.77, 3.74, 13.55], [-2.59, 7.53, 14.74], [1.31, 1.51, 15.85], [3.92, 4.52, 15.85], [0.88, 4.52, 16.96], [0.88, 4.52, 18.15], [-2.59, 7.53, 18.15], [-3.48, 8.31, 18.15], [-1.69, 6.75, 18.15], [0.88, 4.52, 19.33], [3.92, 4.52, 20.43], [1.3, 1.5, 20.67], [-2.59, 7.53, 21.59], [-2.67, 7.42, 22.77], [0.88, 4.51, 22.7], [-0.13, 5.1, 22.7], [1.89, 3.91, 22.69], [-2.75, 7.3, 23.93], [-3.01, 10.37, 24.96], [0.46, 7.5, 6.85], [0.0, 10.51, 7.64], [0.01, 10.52, 8.82], [-1.73, 1.51, 8.98], [2.51, 8.16, 8.98], [-0.73, 0.88, 8.98], [0.02, 10.53, 9.99], [-2.17, 4.52, 11.14], [0.45, 7.53, 11.32], [-1.73, 1.51, 12.37], [-1.73, 1.51, 13.55], [-5.2, 4.52, 13.55], [-6.1, 5.29, 13.55], [0.92, 9.76, 13.55], [-1.73, 1.51, 14.74], [0.45, 7.53, 15.85], [-2.16, 4.52, 15.85], [-5.2, 4.52, 16.96], [-5.2, 4.52, 18.15], [-1.73, 1.51, 18.15], [2.6, 8.31, 18.15], [-0.84, 0.73, 18.15], [-5.2, 4.52, 19.33], [-2.17, 4.52, 20.41], [0.45, 7.52, 20.67], [-1.73, 1.51, 21.59], [3.38, 7.4, 22.76], [0.01, 10.54, 22.69], [-1.0, 11.14, 22.71], [-4.21, 3.92, 22.66], [3.26, 7.28, 23.91], [-2.16, 4.31, 24.91], [-1.52, 4.11, 39.23], [-2.68, 5.11, 37.07], [-1.23, 5.62, 34.9], [-1.52, 4.11, 32.69], [-2.68, 5.12, 30.51], [-1.22, 5.62, 28.37], [-4.99, 7.12, 39.23], [0.79, 2.1, 37.07], [2.24, 2.61, 34.9], [-4.99, 7.12, 32.69], [0.79, 2.1, 30.51], [2.24, 2.61, 28.36], [-0.66, 1.6, 39.23], [-1.82, 2.6, 37.07], [-0.36, 3.11, 34.9], [-0.66, 1.6, 32.69], [-1.81, 2.6, 30.51], [-0.36, 3.11, 28.36], [1.96, 8.12, 39.23], [0.81, 9.13, 37.07], [-2.97, 3.61, 34.9], [1.96, 8.13, 32.69], [0.81, 9.13, 30.51], [-2.97, 3.61, 28.37], [-4.13, 4.61, 39.23], [-5.29, 5.61, 37.07], [-3.83, 6.12, 34.9], [-4.13, 4.62, 32.69], [-5.28, 5.62, 30.51], [-3.83, 6.12, 28.35], [-1.5, 11.13, 39.23], [4.27, 6.11, 37.07], [0.5, 0.6, 34.9], [-1.5, 11.14, 32.69], [4.28, 6.12, 30.51], [0.5, 0.6, 28.35], [2.83, 5.61, 39.23], [1.67, 6.62, 37.07], [3.12, 7.12, 34.9], [2.83, 5.62, 32.69], [1.67, 6.62, 30.5], [3.12, 7.13, 28.34], [0.22, 6.12, 39.23], [-0.94, 7.12, 37.07], [0.52, 7.63, 34.9], [0.22, 6.12, 32.69], [-0.93, 7.12, 30.51], [0.52, 7.63, 28.35], [-0.64, 8.63, 39.23], [-1.8, 9.63, 37.07], [-0.35, 10.14, 34.9], [-0.64, 8.63, 32.69], [-1.8, 9.63, 30.51], [-0.35, 10.14, 28.35], [-3.25, 9.13, 39.23], [2.53, 4.11, 37.07], [3.98, 4.62, 34.9], [-3.25, 9.13, 32.69], [2.53, 4.11, 30.51], [3.98, 4.62, 28.38], [1.08, 3.61, 39.23], [-0.07, 4.61, 37.07], [1.38, 5.12, 34.9], [1.08, 3.61, 32.69], [-0.07, 4.61, 30.51], [1.38, 5.12, 28.35], [-2.39, 6.62, 39.23], [-3.54, 7.62, 37.07], [-2.09, 8.13, 34.9], [-2.38, 6.62, 32.69], [-3.54, 7.63, 30.51], [-2.09, 8.13, 28.36]], "relaxed_positions_A": [[-5.62, 7.5, 6.85], [0.86, 4.48, 7.64], [0.86, 4.5, 8.82], [-2.58, 7.54, 8.98], [-3.57, 8.16, 8.98], [-1.59, 6.91, 8.98], [0.87, 4.51, 9.99], [3.91, 4.52, 11.14], [1.3, 1.51, 11.32], [-2.59, 7.53, 12.37], [-2.59, 7.53, 13.55], [0.88, 4.52, 13.55], [-0.01, 5.29, 13.55], [1.77, 3.74, 13.55], [-2.59, 7.53, 14.74], [1.31, 1.51, 15.85], [3.92, 4.52, 15.85], [0.88, 4.52, 16.96], [0.88, 4.52, 18.15], [-2.59, 7.53, 18.15], [-3.48, 8.31, 18.15], [-1.69, 6.75, 18.15], [0.88, 4.52, 19.33], [3.92, 4.51, 20.36], [1.3, 1.5, 20.61], [-2.59, 7.52, 21.65], [-2.66, 7.42, 22.82], [0.87, 4.51, 22.68], [-0.13, 5.12, 22.68], [1.88, 3.9, 22.68], [-2.73, 7.32, 23.99], [-3.0, 10.36, 24.84], [0.46, 7.5, 6.85], [0.0, 10.51, 7.64], [0.01, 10.52, 8.82], [-1.73, 1.51, 8.98], [2.51, 8.16, 8.98], [-0.73, 0.88, 8.98], [0.02, 10.53, 9.99], [-2.17, 4.52, 11.14], [0.45, 7.53, 11.32], [-1.73, 1.51, 12.37], [-1.73, 1.51, 13.55], [-5.2, 4.52, 13.55], [-6.1, 5.29, 13.55], [0.92, 9.76, 13.55], [-1.73, 1.51, 14.74], [0.45, 7.53, 15.85], [-2.16, 4.52, 15.85], [-5.2, 4.52, 16.96], [-5.2, 4.52, 18.15], [-1.73, 1.51, 18.15], [2.6, 8.31, 18.15], [-0.84, 0.73, 18.15], [-5.2, 4.52, 19.33], [-2.16, 4.51, 20.36], [0.44, 7.53, 20.61], [-1.74, 1.5, 21.64], [3.4, 7.41, 22.81], [0.01, 10.54, 22.69], [-1.0, 11.15, 22.7], [-4.21, 3.91, 22.67], [3.31, 7.3, 23.97], [-2.14, 4.33, 24.83], [-1.52, 4.11, 39.22], [-2.68, 5.11, 37.07], [-1.23, 5.62, 34.89], [-1.52, 4.11, 32.69], [-2.68, 5.12, 30.5], [-1.22, 5.62, 28.34], [-4.99, 7.12, 39.22], [0.79, 2.1, 37.07], [2.24, 2.61, 34.89], [-4.99, 7.13, 32.69], [0.79, 2.1, 30.5], [2.24, 2.6, 28.34], [-0.66, 1.6, 39.22], [-1.82, 2.6, 37.07], [-0.36, 3.11, 34.89], [-0.66, 1.6, 32.69], [-1.82, 2.61, 30.5], [-0.36, 3.11, 28.34], [1.96, 8.12, 39.22], [0.81, 9.12, 37.07], [-2.97, 3.61, 34.89], [1.96, 8.13, 32.69], [0.81, 9.13, 30.5], [-2.97, 3.61, 28.34], [-4.13, 4.61, 39.22], [-5.29, 5.61, 37.07], [-3.83, 6.12, 34.89], [-4.13, 4.62, 32.69], [-5.28, 5.62, 30.5], [-3.83, 6.12, 28.33], [-1.5, 11.13, 39.22], [4.27, 6.11, 37.07], [0.5, 0.6, 34.89], [-1.51, 11.14, 32.69], [4.28, 6.12, 30.5], [0.5, 0.6, 28.33], [2.83, 5.61, 39.22], [1.67, 6.61, 37.07], [3.12, 7.12, 34.89], [2.83, 5.62, 32.69], [1.67, 6.62, 30.49], [3.12, 7.12, 28.33], [0.22, 6.11, 39.22], [-0.94, 7.12, 37.07], [0.52, 7.63, 34.89], [0.22, 6.12, 32.69], [-0.93, 7.13, 30.5], [0.52, 7.62, 28.33], [-0.64, 8.62, 39.22], [-1.8, 9.63, 37.07], [-0.35, 10.14, 34.89], [-0.64, 8.63, 32.69], [-1.8, 9.63, 30.5], [-0.34, 10.13, 28.33], [-3.25, 9.13, 39.22], [2.53, 4.11, 37.07], [3.98, 4.61, 34.89], [-3.25, 9.13, 32.69], [2.53, 4.11, 30.5], [3.99, 4.61, 28.35], [1.08, 3.6, 39.22], [-0.07, 4.61, 37.07], [1.38, 5.12, 34.89], [1.08, 3.61, 32.69], [-0.07, 4.61, 30.5], [1.38, 5.11, 28.33], [-2.38, 6.62, 39.22], [-3.54, 7.62, 37.07], [-2.09, 8.13, 34.89], [-2.39, 6.62, 32.69], [-3.54, 7.63, 30.5], [-2.09, 8.12, 28.33]], "largest_force_eV_per_A": 0.026}, "notes_on_the_results": {"warnings": ["CsN₃'s bare levels, and so the dipole, are those of its partly filled plane, and may be far from a real surface's. So may the line-up, where the crystals hardly bond."]}, "run_times": ["structure search with the learned potential PET-MAD and D3 (136 atoms): 292 s on 16 vCPUs (Intel Xeon).", "r²SCAN+rVV10 potentials and edges of a bulk crystal in our DFT code (8 atoms): 6 s on 16 vCPUs (AMD EPYC).", "HSE06 band edges of a bulk crystal in our DFT code (8 atoms): 7 s on 16 vCPUs (AMD EPYC).", "r²SCAN+rVV10 relaxation of a slab in our DFT code, 3 runs (64 to 136 atoms): 38 to 513 s each on 16 vCPUs (AMD EPYC, Intel Xeon).", "r²SCAN+rVV10 single point of a slab in our DFT code, 3 runs (64 to 136 atoms): 53 to 319 s each on 16 vCPUs (AMD EPYC)."]}